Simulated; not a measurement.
{"material": "P6₃/mmc TlInS₂(0001) on C2/m Lu₂Si₂O₇(110)", "family": "junctions of semiconductors and insulators", "design": {"substrate": "Lu2Si2O7", "film": "TlInS2", "fit": 1}, "method": "One abrupt interface between two stoichiometric slabs in vacuum, at 0 K, with the film strained to the substrate. Indices are on the axes of each space group's standard setting. Each crystal was relaxed beforehand in r²SCAN+rVV10 in VASP. The learned potential PET-MAD ranked its faces and endings, and with D3 chose the arrangement, and but for magnetic metals and some other magnets set the film's thinning and inner displacements and each slab's far face, which DFT holds as they are. r²SCAN+rVV10 in our DFT code (PAW, 480 eV, dipole correction) relaxed up to 6 Å on each side of the interface, and the same atoms of each slab alone, for up to three pairs of endings. The values are those of the pair with the highest work of separation less the cost of its two cuts, which is the potential's less what the bare slabs gain in DFT. Band edges are those of the unstrained bulk crystals in HSE06, plus any spin–orbit shift from r²SCAN in VASP, lined up by the atoms' potentials in each slab's middle, and followed to the interface along any field there.", "check_against_measurements": {"summary": "The valence offsets were compared with published measurements on 103 pairs, whatever face was measured, and the conduction offsets on 40, many of them derived from measured gaps. They were 0.91 and 0.93 eV off (root mean square). Half of the valence offsets were within 0.38 eV, but 19 missed by over 1 eV, and the worst by 3.9 eV. Sorted afterwards, those with a face that is said to be made neutral by a partly filled plane, or with a warning of a field, did no better than predicting no change, and those with a gap of over 6 eV were about 1.2 eV off. The work and the dipole are unchecked. About a fifth of the library was added after this comparison: most of its magnets, ordered alloys and semimetals, every crystal of over 24 atoms, and those with Pr, Nd or a noble gas.", "properties": {"valence offset": {"bar": "missed, with a mean error in a change of 0.92 eV, against a bar of 0.35 and 1.76 for predicting no change", "least_change_taken_as_resolved": "0.95 eV"}, "conduction offset": {"bar": "missed, with a mean error in a change of 0.70 eV, against a bar of 0.35 and 1.42 for predicting no change", "least_change_taken_as_resolved": "0.95 eV"}}}, "known_limit": "Where our DFT code holds a lanthanide's 4f shell in the core, it uses pslibrary's PAW files with an added f projector. That projector was set by agreement with VASP, so a repeat in VASP isn't wholly independent.", "warnings": ["Spin–orbit coupling may close or invert TlInS₂'s gap, which these edges don't allow for, so they may be out by a few tenths of an eV.", "The 4f electrons of Lu are held in the core, as for a trivalent atom, by pslibrary's PAW files with an added f projector that was set by agreement with VASP.", "Nothing tests how far the two crystals would react in time, or whether this interface could be grown. Other faces, endings or oxygen contents can give very different values."], "caution": "Some of these results are doubtful; see the notes after them.", "substrate": {"formula": "Lu2Si2O7", "space_group": "C2/m", "lattice_lengths_A": [6.701, 8.735, 4.699], "face": "(110)", "cells_in_the_ending": 1, "outer_planes_before_relaxing": "O₂, Lu at 0.4 Å, Si at 0.9 Å, O at 1.6 Å", "on_the_relaxed_bare_face": "each element's outermost atom lies at a depth of 0.0 Å for O, 0.6 Å for Lu and 0.9 Å for Si", "hse06_gap_eV": 6.72, "r2scan_rvv10_gap_without_spin_orbit_coupling_eV": 5.47, "spin_orbit_coupling_included": true, "bare_ionisation_energy_eV": 8.27, "bare_electron_affinity_eV": 1.55}, "film": {"formula": "TlInS2", "space_group": "P6_3/mmc", "lattice_lengths_A": [3.842, 3.842, 14.867], "face": "(0001)", "cells_in_the_ending": 2, "outer_planes_before_relaxing": "Tl, S₂ at 2.3 Å", "on_the_relaxed_bare_face": "each element's outermost atom lies at a depth of 0.0 Å for Tl, 1.9 Å for S and 3.4 Å for In", "note": "The lattice lengths are the unstrained crystal's, and the bare levels the strained film's.", "hse06_gap_eV": 0.78, "r2scan_rvv10_gap_without_spin_orbit_coupling_eV": 0.55, "spin_orbit_coupling_included": true, "bare_ionisation_energy_eV": 4.31, "bare_electron_affinity_eV": 3.52}, "fit": "6 cells of TlInS₂(0001) on 3 of Lu₂Si₂O₇(110), with [1-210] along [1-1-2], in 77.0 Å² and 204 atoms; the film is strained by +1.8% and −1.4% in the plane and −0.1% along its normal", "values": {"valence_offset_eV": 3.69, "conduction_offset_eV": -2.25, "work_of_separation_J_per_m2": 0.27, "shortest_distance_across_A": 2.91, "interface_dipole_eV": -0.27, "alignment": "straddling (type I), with the lower conduction edge in TlInS₂ and the higher valence edge in TlInS₂"}, "standard_errors": {}, "definitions": {"valence_offset_eV": "The film's valence edge less the substrate's.", "conduction_offset_eV": "The film's conduction edge less the substrate's.", "work_of_separation_J_per_m2": "The energy to part the interface into two relaxed slabs, with the film still strained.", "shortest_distance_across_A": "The shortest distance between an atom of the substrate and one of the film.", "interface_dipole_eV": "How far joining raises the film's levels against the substrate's, from where a common vacuum level puts them."}, "search": ["the learned potential PET-MAD, with D3's dispersion, relaxed 32 placings, and has a work of separation of 0.27 J/m² for this one", "Lu₂Si₂O₇ ends, before relaxing and in one cell of its face, in O₂, Lu at 0.4 Å, Si at 0.9 Å, O at 1.6 Å", "TlInS₂(0001) is made neutral by a partly filled outer plane, and ends, before relaxing and in 2 cells of its face, in Tl, S₂ at 2.3 Å"], "other_endings": [], "bonding": "shortest distance across 2.91 Å (Tl–O, the film's atom first); contacts within 1.17 times their covalent radii and 0.7 Å of both atoms' shortest: Tl–Lu 2.6 per nm² at 3.24–3.43 Å", "structure": {"cell_A": [[-5.404, 5.46, 0.0], [-8.694, -5.46, 0.0], [0.0, 0.0, 57.6]], "symbols": "O O Lu Si O O O Si Lu O O O O Lu Si O O O Si Lu O O O O Lu Si O O O Si Lu O O O O Lu Si O O O Si Lu O O O O Lu Si O O O Si Lu O O O O Lu Si O O O Si Lu O O O O Lu Si O O O Si Lu O O O O Lu Si O O O Si Lu O O O O Lu Si O O O Si Lu O O O O Lu Si O O O Si Lu O O O O Lu Si O O O Si Lu O O O O Lu Si O O O Si Lu O O Tl S S In In S S Tl Tl S S In In S S Tl Tl S S In In S S Tl Tl S S In In S S Tl Tl S S In In S S Tl Tl S S In In S S Tl Tl S S In In S S Tl Tl S S In In S S Tl Tl S S In In S S Tl", "substrate_atoms": 132, "positions_from_the_learned_potential_A": [[-6.64, 0.37, 7.04], [-9.79, 2.68, 6.79], [-2.89, -1.46, 7.45], [-5.93, 1.65, 7.7], [-7.05, 2.63, 8.46], [-4.98, 1.12, 8.95], [-3.58, -1.11, 9.4], [-9.16, 0.08, 10.09], [-7.54, 2.99, 10.56], [-1.0, -0.59, 10.88], [-8.25, 1.0, 11.08], [-6.12, 2.26, 12.17], [-3.28, -1.54, 12.18], [-6.81, 0.26, 12.6], [-5.19, 3.27, 13.05], [-6.12, 4.41, 13.77], [-9.16, 2.4, 14.21], [-7.51, 0.4, 14.65], [-8.43, 1.53, 15.37], [-6.81, 4.55, 15.82], [-4.94, 0.88, 16.24], [-7.51, 2.54, 16.26], [-5.41, 3.79, 17.41], [-2.57, -0.01, 17.43], [-6.11, 1.78, 17.84], [-3.78, -0.66, 18.29], [-9.41, 0.48, 19.01], [-3.05, -1.53, 19.45], [-6.8, 1.93, 19.89], [-7.73, 3.06, 20.62], [-5.4, 0.62, 21.06], [-8.94, 2.41, 21.48], [-6.8, 4.07, 21.5], [-3.97, -0.11, 22.57], [-6.52, 1.48, 22.78], [-5.37, 3.34, 23.12], [-7.76, 0.8, 23.56], [-8.65, 1.98, 24.27], [-2.56, -0.3, 24.67], [-5.88, 3.67, 25.23], [-1.62, -0.8, 25.93], [-9.36, 2.33, 26.2], [-7.89, 3.67, 26.87], [-5.53, 0.48, 26.62], [-1.94, 0.37, 7.04], [-5.09, 2.68, 6.79], [-12.29, -1.46, 7.45], [-9.93, -3.81, 7.7], [-11.05, -2.83, 8.46], [-8.97, -4.34, 8.95], [-12.98, -1.11, 9.4], [-4.46, 0.08, 10.09], [-11.54, -2.47, 10.56], [-10.4, -0.59, 10.88], [-3.55, 1.0, 11.08], [-10.11, -3.2, 12.17], [-3.98, 3.92, 12.18], [-2.11, 0.26, 12.6], [-9.19, -2.19, 13.05], [-10.11, -1.05, 13.77], [-4.46, 2.4, 14.21], [-2.81, 0.4, 14.65], [-3.73, 1.53, 15.37], [-10.81, -0.91, 15.82], [-8.94, -4.58, 16.24], [-2.81, 2.54, 16.26], [-9.41, -1.67, 17.41], [-11.97, -0.01, 17.43], [-10.1, -3.68, 17.84], [-13.18, -0.66, 18.29], [-4.71, 0.48, 19.01], [-12.45, -1.53, 19.45], [-2.1, 1.93, 19.89], [-3.03, 3.06, 20.62], [-0.7, 0.62, 21.06], [-4.24, 2.41, 21.48], [-10.8, -1.39, 21.5], [-13.37, -0.13, 22.61], [-1.81, 1.47, 22.8], [-9.37, -2.12, 23.12], [-3.07, 0.79, 23.57], [-3.93, 1.97, 24.3], [-11.92, -0.24, 24.73], [-9.84, -1.75, 25.23], [-10.96, -0.77, 25.98], [-4.61, 2.35, 26.28], [-11.8, -1.79, 26.9], [-0.95, 0.49, 26.6], [-11.34, 0.37, 7.04], [-9.09, -2.78, 6.79], [-7.59, -1.46, 7.45], [-10.63, 1.65, 7.7], [-6.35, -2.83, 8.46], [-9.68, 1.12, 8.95], [-8.28, -1.11, 9.4], [-13.86, 0.08, 10.09], [-6.84, -2.47, 10.56], [-5.7, -0.59, 10.88], [-7.55, -4.46, 11.08], [-5.41, -3.2, 12.17], [-7.98, -1.54, 12.18], [-11.51, 0.26, 12.6], [-4.49, -2.19, 13.05], [-5.41, -1.05, 13.77], [-8.46, -3.06, 14.21], [-12.21, 0.4, 14.65], [-7.73, -3.93, 15.37], [-6.11, -0.91, 15.82], [-9.64, 0.88, 16.24], [-6.8, -2.92, 16.26], [-4.71, -1.67, 17.41], [-7.27, -0.01, 17.43], [-10.81, 1.78, 17.84], [-8.48, -0.66, 18.29], [-8.7, -4.98, 19.01], [-7.75, -1.53, 19.45], [-6.1, -3.53, 19.89], [-7.03, -2.4, 20.62], [-10.1, 0.62, 21.06], [-8.23, -3.05, 21.48], [-6.1, -1.39, 21.5], [-8.66, -0.13, 22.58], [-11.21, 1.47, 22.8], [-4.67, -2.11, 23.08], [-12.45, 0.79, 23.6], [-7.93, -3.48, 24.3], [-7.23, -0.22, 24.71], [-5.18, -1.77, 25.16], [-6.26, -0.77, 25.91], [-8.63, -3.14, 26.27], [-7.1, -1.77, 26.86], [-10.27, 0.51, 26.67], [-1.04, 0.27, 50.81], [-10.71, -0.98, 48.84], [-8.06, -3.7, 48.88], [-5.29, 1.45, 47.43], [-10.22, -3.09, 47.41], [-3.7, 2.98, 45.98], [-0.95, 0.24, 45.98], [-10.73, -0.99, 43.72], [-8.03, -3.72, 43.72], [-3.68, 2.97, 41.44], [-0.97, 0.24, 41.44], [-5.3, 1.45, 40.0], [-10.2, -3.1, 40.0], [-10.73, -0.98, 38.55], [-8.03, -3.71, 38.55], [-3.68, 2.98, 36.28], [-0.98, 0.25, 36.28], [-10.7, -0.98, 34.05], [-8.07, -3.72, 34.03], [-5.29, 1.45, 32.59], [-10.21, -3.1, 32.58], [-3.67, 2.96, 31.2], [-0.91, 0.18, 31.1], [-7.84, -3.8, 29.31], [-8.63, -1.55, 50.81], [-9.62, 2.66, 48.84], [-6.96, -0.06, 48.88], [-12.88, -0.37, 47.43], [-9.12, 0.54, 47.41], [-11.29, 1.16, 45.98], [-8.55, -1.58, 45.98], [-9.63, 2.65, 43.72], [-6.93, -0.08, 43.72], [-11.27, 1.15, 41.44], [-8.57, -1.58, 41.44], [-12.9, -0.37, 40.0], [-9.1, 0.54, 40.0], [-9.64, 2.66, 38.55], [-6.94, -0.07, 38.55], [-11.28, 1.16, 36.28], [-8.58, -1.57, 36.28], [-9.64, 2.64, 34.05], [-6.95, -0.07, 34.05], [-12.88, -0.41, 32.62], [-9.09, 0.53, 32.61], [-11.29, 1.14, 31.19], [-8.57, -1.62, 31.16], [-6.99, -0.01, 29.17], [-7.54, 2.09, 50.81], [-3.12, 0.84, 48.84], [-5.86, 3.58, 48.88], [-6.38, -2.19, 47.43], [-2.62, -1.28, 47.41], [-4.79, -0.66, 45.98], [-7.45, 2.06, 45.98], [-3.13, 0.83, 43.72], [-5.83, 3.56, 43.72], [-4.77, -0.67, 41.44], [-7.47, 2.06, 41.44], [-6.4, -2.19, 40.0], [-2.6, -1.28, 40.0], [-3.14, 0.84, 38.55], [-5.84, 3.57, 38.55], [-4.78, -0.66, 36.28], [-7.48, 2.07, 36.28], [-3.09, 0.82, 34.03], [-5.85, 3.56, 34.06], [-6.39, -2.19, 32.59], [-2.65, -1.27, 32.59], [-4.82, -0.65, 31.18], [-7.48, 2.12, 31.19], [-5.76, 3.54, 29.23]], "relaxed_positions_A": [[-6.64, 0.37, 7.04], [-9.79, 2.68, 6.79], [-2.89, -1.46, 7.45], [-5.93, 1.65, 7.7], [-7.05, 2.63, 8.46], [-4.98, 1.12, 8.95], [-3.58, -1.11, 9.4], [-9.16, 0.08, 10.09], [-7.54, 2.99, 10.56], [-1.0, -0.59, 10.88], [-8.25, 1.0, 11.08], [-6.12, 2.26, 12.17], [-3.28, -1.54, 12.18], [-6.81, 0.26, 12.6], [-5.19, 3.27, 13.05], [-6.12, 4.41, 13.77], [-9.16, 2.4, 14.21], [-7.51, 0.4, 14.65], [-8.43, 1.53, 15.37], [-6.81, 4.55, 15.82], [-4.94, 0.88, 16.24], [-7.51, 2.54, 16.26], [-5.41, 3.79, 17.41], [-2.57, -0.01, 17.43], [-6.11, 1.78, 17.84], [-3.78, -0.66, 18.29], [-9.41, 0.48, 19.01], [-3.05, -1.53, 19.45], [-6.8, 1.93, 19.89], [-7.73, 3.06, 20.62], [-5.4, 0.62, 21.06], [-8.94, 2.41, 21.48], [-6.8, 4.07, 21.5], [-3.99, -0.12, 22.54], [-6.52, 1.49, 22.74], [-5.37, 3.33, 23.08], [-7.77, 0.8, 23.52], [-8.66, 1.96, 24.25], [-2.54, -0.33, 24.6], [-5.86, 3.67, 25.17], [-1.6, -0.81, 25.87], [-9.34, 2.33, 26.19], [-7.87, 3.66, 26.81], [-5.55, 0.48, 26.54], [-1.94, 0.37, 7.04], [-5.09, 2.68, 6.79], [-12.29, -1.46, 7.45], [-9.93, -3.81, 7.7], [-11.05, -2.83, 8.46], [-8.97, -4.34, 8.95], [-12.98, -1.11, 9.4], [-4.46, 0.08, 10.09], [-11.54, -2.47, 10.56], [-10.4, -0.59, 10.88], [-3.55, 1.0, 11.08], [-10.11, -3.2, 12.17], [-3.98, 3.92, 12.18], [-2.11, 0.26, 12.6], [-9.19, -2.19, 13.05], [-10.11, -1.05, 13.77], [-4.46, 2.4, 14.21], [-2.81, 0.4, 14.65], [-3.73, 1.53, 15.37], [-10.81, -0.91, 15.82], [-8.94, -4.58, 16.24], [-2.81, 2.54, 16.26], [-9.41, -1.67, 17.41], [-11.97, -0.01, 17.43], [-10.1, -3.68, 17.84], [-13.18, -0.66, 18.29], [-4.71, 0.48, 19.01], [-12.45, -1.53, 19.45], [-2.1, 1.93, 19.89], [-3.03, 3.06, 20.62], [-0.7, 0.62, 21.06], [-4.24, 2.41, 21.48], [-10.8, -1.39, 21.5], [-13.39, -0.13, 22.57], [-1.82, 1.48, 22.76], [-9.37, -2.13, 23.08], [-3.07, 0.79, 23.53], [-3.95, 1.96, 24.26], [-11.92, -0.27, 24.66], [-9.82, -1.76, 25.16], [-10.96, -0.79, 25.9], [-4.61, 2.34, 26.23], [-11.8, -1.8, 26.82], [-0.93, 0.5, 26.52], [-11.34, 0.37, 7.04], [-9.09, -2.78, 6.79], [-7.59, -1.46, 7.45], [-10.63, 1.65, 7.7], [-6.35, -2.83, 8.46], [-9.68, 1.12, 8.95], [-8.28, -1.11, 9.4], [-13.86, 0.08, 10.09], [-6.84, -2.47, 10.56], [-5.7, -0.59, 10.88], [-7.55, -4.46, 11.08], [-5.41, -3.2, 12.17], [-7.98, -1.54, 12.18], [-11.51, 0.26, 12.6], [-4.49, -2.19, 13.05], [-5.41, -1.05, 13.77], [-8.46, -3.06, 14.21], [-12.21, 0.4, 14.65], [-7.73, -3.93, 15.37], [-6.11, -0.91, 15.82], [-9.64, 0.88, 16.24], [-6.8, -2.92, 16.26], [-4.71, -1.67, 17.41], [-7.27, -0.01, 17.43], [-10.81, 1.78, 17.84], [-8.48, -0.66, 18.29], [-8.7, -4.98, 19.01], [-7.75, -1.53, 19.45], [-6.1, -3.53, 19.89], [-7.03, -2.4, 20.62], [-10.1, 0.62, 21.06], [-8.23, -3.05, 21.48], [-6.1, -1.39, 21.5], [-8.69, -0.13, 22.55], [-11.22, 1.48, 22.76], [-4.66, -2.12, 23.06], [-12.46, 0.79, 23.55], [-7.94, -3.49, 24.26], [-7.22, -0.27, 24.62], [-5.15, -1.78, 25.13], [-6.26, -0.79, 25.85], [-8.63, -3.14, 26.22], [-7.11, -1.78, 26.8], [-10.27, 0.5, 26.58], [-1.06, 0.26, 50.79], [-10.74, -0.99, 48.82], [-8.08, -3.71, 48.86], [-5.31, 1.44, 47.41], [-10.25, -3.1, 47.4], [-3.72, 2.97, 45.96], [-0.98, 0.23, 45.96], [-10.75, -1.0, 43.7], [-8.05, -3.73, 43.7], [-3.7, 2.96, 41.42], [-1.0, 0.23, 41.42], [-5.33, 1.44, 39.98], [-10.23, -3.11, 39.98], [-10.76, -0.99, 38.53], [-8.06, -3.72, 38.53], [-3.71, 2.97, 36.26], [-1.01, 0.24, 36.26], [-10.72, -0.98, 34.0], [-8.08, -3.72, 33.98], [-5.3, 1.45, 32.53], [-10.23, -3.1, 32.54], [-3.68, 2.96, 31.14], [-0.92, 0.18, 31.05], [-7.86, -3.82, 29.29], [-8.66, -1.56, 50.79], [-9.65, 2.65, 48.82], [-6.99, -0.07, 48.86], [-12.91, -0.38, 47.41], [-9.15, 0.54, 47.4], [-11.32, 1.15, 45.96], [-8.57, -1.59, 45.96], [-9.66, 2.64, 43.7], [-6.96, -0.09, 43.7], [-11.3, 1.14, 41.42], [-8.6, -1.59, 41.42], [-12.93, -0.38, 39.98], [-9.13, 0.53, 39.98], [-9.66, 2.65, 38.53], [-6.96, -0.08, 38.53], [-11.31, 1.15, 36.26], [-8.6, -1.58, 36.26], [-9.66, 2.64, 34.0], [-6.96, -0.07, 34.0], [-12.9, -0.41, 32.57], [-9.11, 0.53, 32.58], [-11.3, 1.14, 31.13], [-8.57, -1.62, 31.1], [-6.98, -0.03, 29.13], [-7.56, 2.08, 50.79], [-3.14, 0.83, 48.82], [-5.89, 3.57, 48.86], [-6.41, -2.2, 47.41], [-2.65, -1.28, 47.4], [-4.82, -0.67, 45.96], [-7.48, 2.05, 45.96], [-3.16, 0.82, 43.7], [-5.86, 3.55, 43.7], [-4.8, -0.68, 41.42], [-7.5, 2.05, 41.42], [-6.43, -2.2, 39.98], [-2.63, -1.29, 39.98], [-3.16, 0.83, 38.53], [-5.87, 3.56, 38.53], [-4.81, -0.67, 36.26], [-7.51, 2.06, 36.26], [-3.12, 0.83, 33.98], [-5.87, 3.56, 34.01], [-6.4, -2.19, 32.55], [-2.66, -1.28, 32.56], [-4.82, -0.67, 31.11], [-7.49, 2.12, 31.13], [-5.83, 3.55, 29.2]], "largest_force_eV_per_A": 0.057}, "notes_on_the_results": {"warnings": ["TlInS₂'s bare levels, and so the dipole, are those of its partly filled plane, and may be far from a real surface's. So may the line-up, where the crystals hardly bond."]}, "run_times": ["structure search with the learned potential PET-MAD and D3 (204 atoms): 484 s on 16 vCPUs (AMD EPYC).", "r²SCAN+rVV10 potentials and edges of a bulk crystal in our DFT code (11 atoms): 4 s on 16 vCPUs (AMD EPYC).", "HSE06 band edges of a bulk crystal in our DFT code (11 atoms): 17 s on 16 vCPUs (AMD EPYC).", "r²SCAN+rVV10 potentials and edges of a bulk crystal in our DFT code (8 atoms): 5 s on 16 vCPUs (AMD EPYC).", "HSE06 band edges of a bulk crystal in our DFT code (8 atoms): 12 s on 16 vCPUs (AMD EPYC).", "r²SCAN+rVV10 relaxation of a slab in our DFT code, 2 runs (132 to 204 atoms): 278 to 1,935 s each on 16 vCPUs (AMD EPYC).", "r²SCAN+rVV10 single point of a slab in our DFT code, 2 runs (132 to 204 atoms): 232 to 1,877 s each on 16 vCPUs (AMD EPYC, Intel Xeon).", "r²SCAN+rVV10 relaxation of a slab in our DFT code (72 atoms): 63 s on 16 vCPUs (AMD EPYC).", "r²SCAN+rVV10 single point of a slab in our DFT code (72 atoms): 31 s on 16 vCPUs (AMD EPYC)."]}